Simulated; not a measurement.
{"series": "Ordered monolayers: R = 1H,1H,2H,2H-perfluorodecyl; bare Pd(111); 3.81 molecules per nm²", "what_changes": "the head", "about": "These values are gathered from the members' own records, and the series may have further members that aren't given here. A pair of members is compared in the methods that have both. The methods disagree on it if two put it in opposite orders, each by more than any stated margin, and it's otherwise too close to tell if one is within that margin. Signs are counted likewise. A percentage is null where the mean size is within the margin. Agreement between methods doesn't show that they're right.", "quantities": [{"quantity": "the energy of the equation, per molecule, in eV", "methods_and_checks": ["Plane-wave PAW DFT in VASP 6.6.1, at 0 K with no vibrations. rev-vdW-DF2 relaxed the structures, and r²SCAN+rVV10, optB88-vdW and BEEF-vdW are single points on those. These calculations missed our marks against measured monolayers, as their changes of work function are off by 69 to 87%, mostly too negative, and their energies are unchecked. A second, harder search of 55 random layers found a packing over 0.1 eV lower for 3 of them, by up to 0.3 eV (16%). It moved their changes of work function, which depend strongly on the packing, by about 0.14 eV (12%) on average, and by up to 1.6 eV."], "members": [{"member": "R–COOH → RCOO* + ½ H₂", "rev-vdW-DF2": -0.84, "r²SCAN+rVV10": -1.32, "optB88-vdW": -1.48, "BEEF-vdW": -0.63}, {"member": "R–NH₂ → RNH₂*", "rev-vdW-DF2": -1.59, "r²SCAN+rVV10": -2.0, "optB88-vdW": -2.13, "BEEF-vdW": -1.34}, {"member": "R–PO(OH)₂ → RPO₃H* + ½ H₂", "rev-vdW-DF2": -1.54, "r²SCAN+rVV10": -2.05, "optB88-vdW": -2.22, "BEEF-vdW": -1.15}, {"member": "R–SH → RS* + ½ H₂", "rev-vdW-DF2": -2.18, "r²SCAN+rVV10": -2.53, "optB88-vdW": -2.57, "BEEF-vdW": -1.9}], "agreement": {"margin": 0.1, "all methods": {"on_each_member's_sign": {"agree": 4, "disagree": 0}, "on_each_pair's_order": {"agree": 5, "disagree": 0, "too_close_to_tell": 1}}, "r²SCAN+rVV10 against rev-vdW-DF2": {"on_each_member's_sign": {"agree": 4, "disagree": 0}, "on_each_pair's_order": {"agree": 5, "disagree": 0, "too_close_to_tell": 1}, "mean_difference": -0.437, "mean_absolute_difference_as_percent_of_the_mean_size": 28.5, "mean_absolute_difference_in_changes_between_members_as_percent_of_their_mean_size": 13.5}, "optB88-vdW against rev-vdW-DF2": {"on_each_member's_sign": {"agree": 4, "disagree": 0}, "on_each_pair's_order": {"agree": 5, "disagree": 0, "too_close_to_tell": 1}, "mean_difference": -0.562, "mean_absolute_difference_as_percent_of_the_mean_size": 36.6, "mean_absolute_difference_in_changes_between_members_as_percent_of_their_mean_size": 23.8}, "BEEF-vdW against rev-vdW-DF2": {"on_each_member's_sign": {"agree": 4, "disagree": 0}, "on_each_pair's_order": {"agree": 5, "disagree": 0, "too_close_to_tell": 1}, "mean_difference": 0.283, "mean_absolute_difference_as_percent_of_the_mean_size": 18.4, "mean_absolute_difference_in_changes_between_members_as_percent_of_their_mean_size": 14.0}}}, {"quantity": "the change of work function, in eV", "methods_and_checks": ["Plane-wave PAW DFT in VASP 6.6.1, at 0 K with no vibrations. rev-vdW-DF2 relaxed the structures, and r²SCAN+rVV10, optB88-vdW and BEEF-vdW are single points on those. These calculations missed our marks against measured monolayers, as their changes of work function are off by 69 to 87%, mostly too negative, and their energies are unchecked. A second, harder search of 55 random layers found a packing over 0.1 eV lower for 3 of them, by up to 0.3 eV (16%). It moved their changes of work function, which depend strongly on the packing, by about 0.14 eV (12%) on average, and by up to 1.6 eV."], "members": [{"member": "R–COOH → RCOO* + ½ H₂", "rev-vdW-DF2": 0.8, "r²SCAN+rVV10": 0.9, "optB88-vdW": 0.85, "BEEF-vdW": 1.06}, {"member": "R–NH₂ → RNH₂*", "rev-vdW-DF2": -1.68, "r²SCAN+rVV10": -1.67, "optB88-vdW": -1.65, "BEEF-vdW": -1.53}, {"member": "R–PO(OH)₂ → RPO₃H* + ½ H₂", "rev-vdW-DF2": 0.72, "r²SCAN+rVV10": 0.85, "optB88-vdW": 0.77, "BEEF-vdW": 0.97}, {"member": "R–SH → RS* + ½ H₂", "rev-vdW-DF2": 0.1, "r²SCAN+rVV10": 0.2, "optB88-vdW": 0.15, "BEEF-vdW": 0.33}], "agreement": {"margin": 0.3, "all methods": {"on_each_member's_sign": {"agree": 3, "disagree": 0, "too_close_to_tell": 1}, "on_each_pair's_order": {"agree": 5, "disagree": 0, "too_close_to_tell": 1}}, "r²SCAN+rVV10 against rev-vdW-DF2": {"on_each_member's_sign": {"agree": 3, "disagree": 0, "too_close_to_tell": 1}, "on_each_pair's_order": {"agree": 5, "disagree": 0, "too_close_to_tell": 1}, "mean_difference": 0.085, "mean_absolute_difference_as_percent_of_the_mean_size": 10.3, "mean_absolute_difference_in_changes_between_members_as_percent_of_their_mean_size": 4.5}, "optB88-vdW against rev-vdW-DF2": {"on_each_member's_sign": {"agree": 3, "disagree": 0, "too_close_to_tell": 1}, "on_each_pair's_order": {"agree": 5, "disagree": 0, "too_close_to_tell": 1}, "mean_difference": 0.045, "mean_absolute_difference_as_percent_of_the_mean_size": 5.5, "mean_absolute_difference_in_changes_between_members_as_percent_of_their_mean_size": 0.7}, "BEEF-vdW against rev-vdW-DF2": {"on_each_member's_sign": {"agree": 3, "disagree": 0, "too_close_to_tell": 1}, "on_each_pair's_order": {"agree": 5, "disagree": 0, "too_close_to_tell": 1}, "mean_difference": 0.222, "mean_absolute_difference_as_percent_of_the_mean_size": 27.0, "mean_absolute_difference_in_changes_between_members_as_percent_of_their_mean_size": 4.3}}}]}